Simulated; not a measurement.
{"material": "R-3 MgPSe₃(0001) on F-43m GaN(111)A", "family": "junctions of semiconductors and insulators", "design": {"substrate": "GaN F-43m", "film": "MgPSe3", "fit": 1}, "method": "One abrupt interface between two stoichiometric slabs in vacuum, at 0 K, with the film strained to the substrate. Indices are on the axes of each space group's standard setting. Each crystal was relaxed beforehand in r²SCAN+rVV10 in VASP. The learned potential PET-MAD ranked its faces and endings, and with D3 chose the arrangement, and but for magnetic metals and some other magnets set the film's thinning and inner displacements and each slab's far face, which DFT holds as they are. r²SCAN+rVV10 in our DFT code (PAW, 480 eV, dipole correction) relaxed up to 6 Å on each side of the interface, and the same atoms of each slab alone, for up to three pairs of endings. The values are those of the pair with the highest work of separation less the cost of its two cuts, which is the potential's less what the bare slabs gain in DFT. Band edges are those of the unstrained bulk crystals in HSE06, plus any spin–orbit shift from r²SCAN in VASP, lined up by the atoms' potentials in each slab's middle, and followed to the interface along any field there.", "check_against_measurements": {"summary": "The valence offsets were compared with published measurements on 103 pairs, whatever face was measured, and the conduction offsets on 40, many of them derived from measured gaps. They were 0.91 and 0.93 eV off (root mean square). Half of the valence offsets were within 0.38 eV, but 19 missed by over 1 eV, and the worst by 3.9 eV. Sorted afterwards, those with a face that is said to be made neutral by a partly filled plane, or with a warning of a field, did no better than predicting no change, and those with a gap of over 6 eV were about 1.2 eV off. The work and the dipole are unchecked. About a fifth of the library was added after this comparison: most of its magnets, ordered alloys and semimetals, every crystal of over 24 atoms, and those with Pr, Nd or a noble gas.", "properties": {"valence offset": {"bar": "missed, with a mean error in a change of 0.92 eV, against a bar of 0.35 and 1.76 for predicting no change", "least_change_taken_as_resolved": "0.95 eV"}, "conduction offset": {"bar": "missed, with a mean error in a change of 0.70 eV, against a bar of 0.35 and 1.42 for predicting no change", "least_change_taken_as_resolved": "0.95 eV"}}}, "known_limit": "Our DFT code often warns that a k-mesh, which is shifted off Γ, lacks the crystal's symmetry. For 107 bulk crystals with that warning, the HSE06 gaps were within 0.1 eV of VASP's. Its effect on the slabs is untested.", "warnings": ["Nothing tests how far the two crystals would react in time, or whether this interface could be grown. Other faces, endings or oxygen contents can give very different values."], "caution": "Some of these results are doubtful; see the notes after them.", "substrate": {"formula": "GaN", "space_group": "F-43m", "lattice_lengths_A": [4.497, 4.497, 4.497], "face": "(111)A", "cells_in_the_ending": 4, "outer_planes_before_relaxing": "N, Ga₄ at 1.9 Å, N₄ at 2.6 Å", "on_the_relaxed_bare_face": "each element's outermost atom lies at a depth of 0.0 Å for N and 1.1 Å for Ga", "hse06_gap_eV": 3.0, "r2scan_rvv10_gap_without_spin_orbit_coupling_eV": 2.14, "spin_orbit_coupling_included": true, "bare_ionisation_energy_eV": 7.61, "bare_electron_affinity_eV": 4.6}, "film": {"formula": "MgPSe3", "space_group": "R-3", "lattice_lengths_A": [6.392, 6.392, 20.19], "face": "(0001)", "cells_in_the_ending": 1, "outer_planes_before_relaxing": "Se₃, P at 0.6 Å, Mg₂ at 1.7 Å, P at 2.8 Å", "on_the_relaxed_bare_face": "each element's outermost atom lies at a depth of 0.0 Å for Se, 0.6 Å for P and 1.7 Å for Mg", "note": "The lattice lengths are the unstrained crystal's, and the bare levels the strained film's.", "hse06_gap_eV": 3.0, "r2scan_rvv10_gap_without_spin_orbit_coupling_eV": 2.45, "spin_orbit_coupling_included": true, "bare_ionisation_energy_eV": 6.59, "bare_electron_affinity_eV": 3.58}, "fit": "1 cell of MgPSe₃(0001) on 4 of GaN(111)A, with [11-20] along [10-1], in 35.0 Å² and 102 atoms; the film is strained by −0.5% and −0.5% in the plane and +0.6% along its normal", "values": {"valence_offset_eV": 1.49, "conduction_offset_eV": 1.49, "work_of_separation_J_per_m2": 1.18, "shortest_distance_across_A": 1.67, "interface_dipole_eV": 0.47, "alignment": "staggered (type II), with the lower conduction edge in GaN and the higher valence edge in MgPSe₃"}, "standard_errors": {"valence_offset_eV": 0.12, "conduction_offset_eV": 0.12, "interface_dipole_eV": 0.12}, "definitions": {"valence_offset_eV": "The film's valence edge less the substrate's.", "conduction_offset_eV": "The film's conduction edge less the substrate's.", "work_of_separation_J_per_m2": "The energy to part the interface into two relaxed slabs, with the film still strained.", "shortest_distance_across_A": "The shortest distance between an atom of the substrate and one of the film.", "interface_dipole_eV": "How far joining raises the film's levels against the substrate's, from where a common vacuum level puts them.", "standard_errors": "Rough allowances for tied endings, a field in a slab, charge in r²SCAN's bands or a semimetal's gap on the k-mesh. They aren't statistical, and leave out the method's own error."}, "search": ["the learned potential PET-MAD, with D3's dispersion, relaxed 32 placings of 2 pairs of endings, and has a work of separation of 1.13 J/m² for this one", "GaN(111)A is made neutral by a partly filled outer plane, and ends, before relaxing and in 4 cells of its face, in N, Ga₄ at 1.9 Å, N₄ at 2.6 Å", "MgPSe₃ ends, before relaxing and in one cell of its face, in Se₃, P at 0.6 Å, Mg₂ at 1.7 Å, P at 2.8 Å"], "other_endings": ["in the same DFT with GaN ending in Ga₃, N₄ at 0.6 Å, Ga₄ at 2.6 Å, which ranks 1.15 J/m² behind: valence offset −1.09 eV, conduction offset −1.09 eV, dipole +0.05 eV and work of separation 0.42 J/m², with a bare ionisation energy of 5.45 eV for GaN and Se–Ga nearest across (its joined cell's furthest atom, of Ga, moved 0.31 Å; less sure, for a field in a slab, next to no gap in the joined cell and states deep in a bare slab's gap)"], "bonding": "shortest distance across 1.67 Å (P–N, the film's atom first); contacts within 1.17 times their covalent radii and 0.7 Å of both atoms' shortest: P–N 2.9 per nm² at 1.67 Å, Se–N 2.9 per nm² at 1.92 Å, Se–Ga 8.6 per nm² at 2.45–2.46 Å", "structure": {"cell_A": [[6.359, 0.0, 0.0], [-3.18, 5.507, 0.0], [0.0, 0.0, 56.0]], "symbols": "N N N Ga Ga Ga Ga N N N N Ga Ga Ga Ga N N N N Ga Ga Ga Ga N N N N Ga Ga Ga Ga N N N N Ga Ga Ga Ga N N N N Ga Ga Ga Ga N N N N Ga Ga Ga Ga N N N N Ga Ga Ga Ga N N N N Ga Ga Ga Ga N Se Se Se P Mg Mg P Se Se Se Se Se Se P Mg Mg P Se Se Se Se Se Se P Mg Mg P Se Se Se", "substrate_atoms": 72, "positions_from_the_learned_potential_A": [[4.75, 2.77, 7.56], [3.18, 5.47, 7.56], [1.62, 2.77, 7.55], [0.0, 3.42, 8.17], [1.38, 1.04, 8.17], [3.18, 3.67, 8.1], [4.99, 1.04, 8.17], [0.0, 3.69, 10.1], [1.61, 0.91, 10.1], [3.18, 3.67, 10.12], [4.75, 0.91, 10.1], [1.61, 4.58, 10.74], [3.18, 1.86, 10.74], [-1.61, 4.58, 10.74], [0.0, 1.84, 10.77], [1.59, 4.59, 12.69], [3.18, 1.84, 12.69], [-1.59, 4.59, 12.69], [-0.0, 1.84, 12.69], [0.0, 0.0, 13.34], [-1.59, 2.75, 13.34], [3.18, 0.0, 13.34], [1.59, 2.75, 13.34], [0.0, 0.0, 15.29], [-1.59, 2.75, 15.29], [3.18, 0.0, 15.29], [1.59, 2.75, 15.29], [1.59, 0.92, 15.94], [-0.0, 3.67, 15.94], [4.77, 0.92, 15.94], [3.18, 3.67, 15.94], [1.59, 0.92, 17.88], [-0.0, 3.67, 17.88], [4.77, 0.92, 17.88], [3.18, 3.67, 17.88], [3.18, 1.84, 18.53], [1.59, 4.59, 18.53], [-0.0, 1.84, 18.53], [-1.59, 4.59, 18.53], [3.18, 1.84, 20.48], [1.59, 4.59, 20.48], [-0.0, 1.84, 20.48], [-1.59, 4.59, 20.48], [-1.59, 2.75, 21.13], [-0.0, 0.0, 21.13], [1.59, 2.75, 21.13], [3.18, 0.0, 21.13], [-1.59, 2.75, 23.07], [-0.0, 0.0, 23.07], [1.59, 2.75, 23.07], [3.18, 0.0, 23.07], [-0.0, 3.67, 23.72], [1.59, 0.92, 23.72], [3.18, 3.67, 23.72], [4.77, 0.92, 23.72], [-0.01, 3.66, 25.68], [1.6, 0.91, 25.69], [3.16, 3.68, 25.68], [4.78, 0.93, 25.68], [1.57, 4.6, 26.28], [3.19, 1.84, 26.3], [-1.6, 4.58, 26.3], [0.02, 1.83, 26.31], [1.53, 4.62, 28.22], [3.21, 1.85, 28.27], [-1.62, 4.57, 28.28], [0.05, 1.83, 28.3], [3.15, 5.49, 28.9], [-1.55, 2.75, 28.9], [3.13, 0.03, 28.89], [1.62, 2.79, 28.88], [1.99, 3.21, 30.73], [4.72, 2.72, 48.45], [1.55, 4.53, 48.45], [1.53, 0.86, 48.44], [3.66, 4.54, 47.84], [3.66, 0.87, 46.73], [0.48, 2.71, 46.72], [3.66, 4.54, 45.62], [5.78, 0.86, 45.01], [-0.59, 4.55, 45.01], [2.62, 2.72, 45.01], [1.54, 0.88, 41.72], [4.74, 2.7, 41.72], [1.54, 4.53, 41.72], [0.48, 2.71, 41.11], [3.66, 4.54, 40.01], [3.66, 0.87, 39.99], [0.48, 2.71, 38.89], [-0.57, 4.53, 38.28], [2.59, 2.71, 38.28], [5.79, 0.88, 38.28], [1.56, 4.7, 34.96], [1.63, 0.83, 34.93], [4.64, 2.72, 35.11], [3.71, 0.98, 34.03], [0.45, 2.75, 33.74], [3.7, 4.51, 33.45], [2.82, 2.32, 31.86], [2.28, 5.05, 31.15], [-1.22, 2.55, 31.34], [2.27, 0.28, 31.21]], "relaxed_positions_A": [[4.75, 2.77, 7.56], [3.18, 5.47, 7.56], [1.62, 2.77, 7.55], [0.0, 3.42, 8.17], [1.38, 1.04, 8.17], [3.18, 3.67, 8.1], [4.99, 1.04, 8.17], [0.0, 3.69, 10.1], [1.61, 0.91, 10.1], [3.18, 3.67, 10.12], [4.75, 0.91, 10.1], [1.61, 4.58, 10.74], [3.18, 1.86, 10.74], [-1.61, 4.58, 10.74], [0.0, 1.84, 10.77], [1.59, 4.59, 12.69], [3.18, 1.84, 12.69], [-1.59, 4.59, 12.69], [0.0, 1.84, 12.69], [0.0, 0.0, 13.34], [-1.59, 2.75, 13.34], [3.18, 0.0, 13.34], [1.59, 2.75, 13.34], [0.0, 0.0, 15.29], [-1.59, 2.75, 15.29], [3.18, 0.0, 15.29], [1.59, 2.75, 15.29], [1.59, 0.92, 15.94], [0.0, 3.67, 15.94], [4.77, 0.92, 15.94], [3.18, 3.67, 15.94], [1.59, 0.92, 17.88], [0.0, 3.67, 17.88], [4.77, 0.92, 17.88], [3.18, 3.67, 17.88], [3.18, 1.84, 18.53], [1.59, 4.59, 18.53], [0.0, 1.84, 18.53], [-1.59, 4.59, 18.53], [3.18, 1.84, 20.48], [1.59, 4.59, 20.48], [0.0, 1.84, 20.48], [-1.59, 4.59, 20.48], [-1.59, 2.75, 21.13], [0.0, 0.0, 21.13], [1.59, 2.75, 21.13], [3.18, 0.0, 21.13], [-1.59, 2.75, 23.07], [0.0, 0.0, 23.07], [1.59, 2.75, 23.07], [3.18, 0.0, 23.07], [0.0, 3.67, 23.72], [1.59, 0.92, 23.72], [3.18, 3.67, 23.72], [4.77, 0.92, 23.72], [-0.01, 3.66, 25.67], [1.6, 0.91, 25.68], [3.17, 3.68, 25.67], [4.78, 0.93, 25.67], [1.57, 4.6, 26.3], [3.19, 1.84, 26.31], [-1.6, 4.58, 26.31], [0.02, 1.83, 26.33], [1.54, 4.62, 28.23], [3.22, 1.86, 28.26], [-1.62, 4.57, 28.27], [0.05, 1.83, 28.3], [3.16, 5.49, 28.93], [-1.54, 2.75, 28.91], [3.13, 0.04, 28.9], [1.63, 2.8, 28.91], [1.98, 3.2, 30.76], [4.7, 2.72, 48.51], [1.53, 4.54, 48.51], [1.51, 0.86, 48.51], [3.64, 4.54, 47.9], [3.64, 0.87, 46.8], [0.46, 2.71, 46.78], [3.64, 4.54, 45.69], [5.76, 0.86, 45.08], [-0.61, 4.56, 45.08], [2.59, 2.72, 45.08], [1.52, 0.89, 41.78], [4.72, 2.7, 41.78], [1.51, 4.54, 41.78], [0.46, 2.71, 41.18], [3.64, 4.54, 40.07], [3.64, 0.87, 40.06], [0.46, 2.71, 38.96], [-0.6, 4.53, 38.35], [2.57, 2.71, 38.35], [5.77, 0.88, 38.35], [1.51, 4.68, 35.03], [1.61, 0.85, 34.92], [4.64, 2.71, 35.14], [3.71, 0.97, 34.06], [0.44, 2.78, 33.71], [3.63, 4.49, 33.55], [2.85, 2.3, 31.87], [2.31, 5.04, 31.18], [-1.2, 2.56, 31.34], [2.3, 0.26, 31.19]], "largest_force_eV_per_A": 0.033}, "notes_on_the_results": {"warnings": ["The slab of GaN carries a field, by which its levels are put 0.81 eV lower at the interface than in its middle. The values are less sure for that.", "Alone, the slab of GaN has states deep in its gap, as a face that isn't fully reconstructed does. Its bare levels, the dipole and the work may therefore be far from a real surface's, and so may the line-up where the crystals hardly bond.", "The joined cell has next to no gap in r²SCAN, so the offsets depend on how the states there are filled.", "The joined cell has rearranged, moving an atom of Se in MgPSe₃ by 2.4 Å, and another search could end elsewhere.", "The crystals have begun to react or mix, and the values include that. These atoms have lost at least half of their shortest bonds to their own crystal, and are bonded to the other: 1 Se of MgPSe₃ (from P to N).", "Alone, the slab of GaN has rearranged, moving an atom of N by 2.0 Å. Its bare levels are that slab's, and the work is measured against it."]}, "run_times": ["structure search with the learned potential PET-MAD and D3 (102 atoms): 432 s on 16 vCPUs (AMD EPYC).", "r²SCAN+rVV10 potentials and edges of a bulk crystal in our DFT code, 2 runs (2 to 10 atoms): 6 to 7 s each on 16 vCPUs (AMD EPYC).", "HSE06 band edges of a bulk crystal in our DFT code, 2 runs (2 to 10 atoms): 4 to 19 s each on 16 vCPUs (AMD EPYC, Intel Xeon).", "r²SCAN+rVV10 relaxation of a slab in our DFT code, 5 runs (30 to 102 atoms): 22 to 1,260 s each on 16 vCPUs (AMD EPYC, Intel Xeon).", "r²SCAN+rVV10 single point of a slab in our DFT code, 5 runs (30 to 102 atoms): 43 to 161 s each on 16 vCPUs (AMD EPYC, Intel Xeon)."]}